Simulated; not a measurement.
{"series": "Adsorption of the compounds MCl4 on GaAs(100)-(2×2), ending in As dimers with one H each", "what_changes": "the central atom M", "about": "These values are gathered from the members' own records, and the series may have further members that aren't given here. A pair of members is compared in the methods that have both. The methods disagree on it if two put it in opposite orders, each by more than any stated margin, and it's otherwise too close to tell if one is within that margin. Signs are counted likewise. A percentage is null where the mean size is within the margin. Agreement between methods doesn't show that they're right.", "quantities": [{"quantity": "adsorption energy, in eV", "methods_and_checks": ["Plane-wave PAW DFT, with one adsorbate in a periodic slab's cell. A learned potential proposed the poses, r²SCAN+rVV10 relaxed the best, and the other functionals took its lowest structure, which they relaxed again on metals and left as it was elsewhere, so another form may be lower in them. Each value is for the lowest structure found in which the adsorbate stays whole, counted from the clean slab and the free adsorbate, and is negative for binding. A member that reacted in every start, or in effect in its lowest structure, is missing. Reactions weren't searched for and no barrier was calculated, so a member with no remark on a lower product may be only metastable too. Members can also differ in their cell, as each one's coverage shows, and unlike surfaces in their slab's thickness and in how fully they're ended."], "members": [{"member": "SiCl4", "note": "0.8 per nm²; no bond to the surface; its class is unchecked against measurements", "r²SCAN+rVV10": -0.41, "rev-vdW-DF2": -0.35, "RPBE-D3": -0.42, "HSE06-D3": -0.62, "ωB97M-V": -0.52}, {"member": "TiCl4", "note": "0.8 per nm²; Ti bonded to the surface's As at 2.65 Å; its class is unchecked against measurements", "r²SCAN+rVV10": -0.73, "rev-vdW-DF2": -0.57, "RPBE-D3": -0.69, "HSE06-D3": -1.08, "ωB97M-V": -0.81}, {"member": "ZrCl4", "note": "0.8 per nm²; Zr bonded to the surface's As at 2.80 Å; its class is unchecked against measurements", "r²SCAN+rVV10": -0.93, "rev-vdW-DF2": -0.75, "RPBE-D3": -0.85, "HSE06-D3": -1.29, "ωB97M-V": -1.07}, {"member": "HfCl4", "note": "0.8 per nm²; Hf bonded to the surface's As at 2.95 Å; its class is unchecked against measurements", "r²SCAN+rVV10": -0.9, "rev-vdW-DF2": -0.73, "RPBE-D3": -0.85, "HSE06-D3": -1.24, "ωB97M-V": -1.06}], "agreement": {"margin": 0.05, "all methods": {"on_each_member's_sign": {"agree": 4, "disagree": 0}, "on_each_pair's_order": {"agree": 5, "disagree": 0, "too_close_to_tell": 1}}, "rev-vdW-DF2 against r²SCAN+rVV10": {"on_each_member's_sign": {"agree": 4, "disagree": 0}, "on_each_pair's_order": {"agree": 5, "disagree": 0, "too_close_to_tell": 1}, "mean_difference": 0.143, "mean_absolute_difference_as_percent_of_the_mean_size": 19.2, "mean_absolute_difference_in_changes_between_members_as_percent_of_their_mean_size": 21.4}, "RPBE-D3 against r²SCAN+rVV10": {"on_each_member's_sign": {"agree": 4, "disagree": 0}, "on_each_pair's_order": {"agree": 5, "disagree": 0, "too_close_to_tell": 1}, "mean_difference": 0.04, "mean_absolute_difference_as_percent_of_the_mean_size": 6.1, "mean_absolute_difference_in_changes_between_members_as_percent_of_their_mean_size": 16.2}, "HSE06-D3 against r²SCAN+rVV10": {"on_each_member's_sign": {"agree": 4, "disagree": 0}, "on_each_pair's_order": {"agree": 5, "disagree": 0, "too_close_to_tell": 1}, "mean_difference": -0.315, "mean_absolute_difference_as_percent_of_the_mean_size": 42.4, "mean_absolute_difference_in_changes_between_members_as_percent_of_their_mean_size": 26.6}, "ωB97M-V against r²SCAN+rVV10": {"on_each_member's_sign": {"agree": 4, "disagree": 0}, "on_each_pair's_order": {"agree": 5, "disagree": 0, "too_close_to_tell": 1}, "mean_difference": -0.123, "mean_absolute_difference_as_percent_of_the_mean_size": 16.5, "mean_absolute_difference_in_changes_between_members_as_percent_of_their_mean_size": 15.6}}}]}